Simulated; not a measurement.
{"formula": "Pt3Se4", "space_group": "Fd-3m", "property": "Bader charges", "method": {"name": "r²SCAN, with Bader's analysis of the density", "program": "our DFT code", "known_error": "In our tests on over 100 crystals, our DFT code's and VASP's mean charges of an element differed by 0.01 e in the median, and by about 0.3 e at most, in perchlorates, where our DFT code's match a calculation with all the electrons."}, "notes": ["Sites are numbered by element in the order of the structure's list, and are given only where an element's atoms differ by 0.05 e or more.", "A Bader charge is not an oxidation state: in a salt it's usually smaller, and in an alloy it also counts how the atoms share the space.", "Our own script averages the atoms' charges, and gives any maximum of the density on a bond between two like atoms of a non-metal or metalloid to those atoms.", "Electrons between the atoms, as in an electride, count as an atom's unless the density has a maximum there.", "The values leave out spin–orbit coupling."], "structure": {"origin_choice": 2, "cell": {"a": 10.526}, "sites": [["Pt", "8a", 0.125, 0.125, 0.125], ["Pt", "16d", 0.5, 0.5, 0.5], ["Se", "32e", 0.2599, 0.2599, 0.2599]], "relaxed_in": "r²SCAN", "starting_structure": "a guess, made by putting other elements into another crystal's structure, and relaxing or resizing it with learned potentials"}, "values": {"mean_charges_e": {"Pt": 0.06, "Se": -0.05}, "charges_of_unlike_sites_e": {"Pt1": -0.1, "Pt2": 0.15}, "mean_basin_volumes_Å3": {"Pt": 20.5, "Se": 21.1}}, "ground_state": {"method": "r²SCAN", "program": "our DFT code", "energy_above_hull_meV_per_atom": 86, "magnetic_order": "none"}, "notes_on_the_results": {"notes": ["The remaining notes are on the crystal's structure and ground state.", "Another structure of this formula, one built by analogy with a form of Pt₃Te₄, in space group R-3m, lies 58 meV per atom below the crystal."]}, "run_times": {"this_property": ["Our DFT code, r²SCAN single point with Bader charges (14 atoms, 7×7×7 k-mesh): 59 s on 4 vCPUs (Intel Xeon)."]}}